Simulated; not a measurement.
{"reaction": "Ru(tmm)(CO)2 + SiH(OSiH3)3 → RuH(Si(OSiH3)3)(tmm)(CO)2", "site": "SiH(OSiH3)3 stands for a hydride. The surface is silica.", "fragment": "Ru(tmm)(CO)2 is a fragment of the precursor Ru(tmm)(CO)3, and the cost of making it is left out.", "what": "Oxidative addition. It breaks H–Si, and makes Ru–H and Ru–Si.", "abbreviations": {"tmm": "trimethylenemethane, C4H6"}, "about": "In area-selective deposition, unwanted growth often starts at a few sites or flaws of the surface that should stay bare. This is one first reaction at such a site, of a precursor, a fragment of one, an inhibitor, a co-reactant or a by-product. The second reactant is a small molecule that stands for one site of a surface, and its other groups only cap the bonds that would go on into the solid. It's free in the gas, so it lacks the solid's stiffness, crowding and neighbouring sites, and a cap that bends round and binds can set a value or a trend. Each molecule is taken as a monomer, though some dimerise, as many of Al's do. The entropies and rates are those of two free molecules, so they don't give a chance of sticking to a surface. The reaction was listed by rule, so the same pair may react faster in another way, and its molecules may never have been made. A complex may be held by a cap, and needn't be the lowest. Formulas show which atoms were joined at the start, and no multiple bonds.", "method": {"program": "PySCF 2.15.1, in Gaussian basis sets with density fitting. Elements beyond Kr have scalar-relativistic core potentials, and lighter ones no relativity.", "search": "The learned potential OrbMol-v2 searched each molecule's shapes, conformers and spins. It sought the path from random guesses with the bonds half made, and by drawing the free molecules together, and followed each saddle down on both sides. Isomers of one complex are taken to interconvert freely.", "structures": "The lowest few forms of each molecule and the lowest path's saddles were relaxed in ωB97X-D3(BJ), in def2-TZVP with def2-SVP on C and H. So were that path's intermediates, and the reactants' complex and the deepest one where the potential binds them by over 34 kJ/mol, in one whole spin. That functional also gave the harmonic vibrations (by finite differences), the dipoles, the Mayer bond orders and the Hirshfeld charges, whose free atoms are spherical, spin-restricted Hartree–Fock ones.", "energies": "Single points on those structures in def2-TZVPD, with no counterpoise correction. ωB97M-V is the main method, and each molecule has the spin that is lowest in it. Open shells are unrestricted, and so is a singlet saddle, pair's complex or molecule with a partly filled d shell, where ωB97X-D3(BJ) finds that lower. Those states were tested for stability only in that functional, from which the others start. The d⁰ molecules of Cr, Ru and Os were tested too, unless a doubt says otherwise, but are taken as open shells only where all four functionals prefer that by 8 kJ/mol or more, since exact exchange favours it. Other singlet molecules are restricted and untested. r²SCAN has no exact exchange, and usually puts barriers too low. Spin–orbit coupling is left out, but for the levels of free O, OH and halogen atoms, which are from separate first-order PBE0 runs in our DFT code.", "thermal_terms": "Ideal gases at 1 bar, of rigid rotors with unscaled harmonic vibrations, each in one conformer. The entropy of modes under about 100 cm⁻¹ is damped by Grimme's formula. All the methods share these terms.", "rates": "Transition-state theory from the free reactants over each saddle, with Eckart's tunnelling. That is in series with their meeting, as hard spheres 5 Å across, and with the products' parting, by detailed balance with such a meeting (or for a single product, with its falling apart at kT/h). They're forward rates, in the limit of high pressure, with any complex in a steady state. An error of 10 kJ/mol changes one eightfold at 300 °C. The shared entropies' error can be tenfold too, and isn't in the spread."}, "known_errors": ["Against measurements on small molecules, ωB97M-V missed three of our five marks. Its reaction enthalpies are off by 7 kJ/mol on average (8%) in 27 cases with no transition metal, which passed, and by 20 (24%) in 14 with one, which missed. Its 16 rates of abstraction are off threefold on average, which passed. Its 12 other rates are off twentyfold, and their changes between like cases by 106%, which missed. The worst are its only two of transition metals: Ti(NMe2)4 with NH3 is ten million times too slow, for no known reason, and Fe(CO)4 with H2, which changes spin, 20,000 times too fast. Its 20 activation energies are off by 7 kJ/mol (42%), which missed. In that order CCSD(T), which lacks that Ti case, is off by 6%, 16%, elevenfold, eightfold and 21%. Four more cases have no calculated rate. Nearly all the rates are of silanes and germanes, and none is of Mo, W, Ru, Rh or Ir, nor of an exchange between centres, a silylation, an addition to an oxo or a transfer of O.", "In 47 random cases with a rate, most of them small, a separate search from other random starts gave one over ten times higher in 1 (2%), by 300,000 times, and over ten times lower in 2.", "DFT refines only the potential's lowest saddle for a stage, unless that fails. ", "No site's model was checked against a measurement on a surface. So a small difference between two sites may be chance."], "molecules": {"Ru(tmm)(CO)2": {"spin": "singlet", "charges_e": ["Ru +0.34"], "dipole_D": 1.52, "symmetry_number": 1}, "SiH(OSiH3)3": {"spin": "singlet", "reacting_bonds": ["H–Si 1.47 Å, order 0.97"], "dipole_D": 0.9, "symmetry_number": 3}, "RuH(Si(OSiH3)3)(tmm)(CO)2": {"spin": "singlet", "reacting_bonds": ["Ru–H 1.64 Å, order 0.51", "Ru–Si 2.39 Å, order 0.66"], "charges_e": ["Ru +0.29"], "dipole_D": 2.06, "symmetry_number": 1}}, "the_parted_bond_in_the_product": "H–Si 1.77 Å, order 0.40", "reaction_enthalpy_at_298_K_kJ_mol": {"ωB97M-V": -129.3, "PW6B95-D3(BJ)": -115.0, "PBE0-D3(BJ)": -129.4, "r²SCAN-D4": -123.5, "range": "14.4 kJ/mol, 12% of their mean size", "signs": "agree"}, "of_which_zero_point_kJ_mol": 5.7, "reaction_entropy_at_298_K_J_mol_K": -201.1, "ωB97M-V_reaction_free_energy_at_1_bar_kJ_mol": {"100 °C": -53.7, "200 °C": -33.2, "300 °C": -12.8, "400 °C": 7.5}, "paths": [{"whole_spin": "singlet", "tries": 88, "path": "The lowest found. A lower one may exist.", "stages": [{"no_barrier": "On the potential the free reactants can fall together into the product with no barrier. ωB97X-D3(BJ) single points at 26 places on that approach, from +5 to -152 kJ/mol over those molecules in their lowest spins, show none over 4 kJ/mol, though one between two of them wouldn't show, and that functional and basis tend to bind more than ωB97M-V does."}], "lowest_complexes_found": [{"what": "the reactants' complex", "enthalpy_over_the_free_reactants_at_298_K_kJ_mol": {"ωB97M-V": -126.0, "PW6B95-D3(BJ)": -114.7, "PBE0-D3(BJ)": -128.0, "r²SCAN-D4": -122.5, "range": "13.3 kJ/mol, 11% of their mean size", "signs": "agree"}, "entropy_at_298_K_J_mol_K": -196.4, "parting": ["H–Si 1.47 Å, order 0.98"], "forming": ["Ru–H 4.65 Å, order 0.00", "Ru–Si 4.49 Å, order 0.00"], "other_bonds_between_the_two": ["Ru–Si 2.42 Å, order 0.67", "Ru–H 1.64 Å, order 0.50", "C–Si 2.88 Å, order 0.13"], "charge_on_the_first_reactants_atoms_e": 0.16}]}], "rates": {"no_saddle": "The methods enter only by the reaction's free energy, so their agreement says nothing of the rate's error.", "°C": [100, 200, 300, 400], "log10_rate_constant_cm3_per_molecule_and_s": {"hard spheres": [-9.6, -9.6, -9.6, -9.5]}, "ωB97M-V_log10_chance_per_collision": [0.0, 0.0, 0.0, 0.0], "ωB97M-V_limited_at_300_°C_by": "the reactants' meeting, so this is only a ceiling, and the need to line up can make the real rate far lower"}, "doubts": ["Some of these results are doubtful; see the notes after them."], "notes_on_the_results": {"doubts": ["In ωB97X-D3(BJ) RuH(Si(OSiH3)3)(tmm)(CO)2 has a singlet form at least 53 kJ/mol lower, in which a new C–H bond has formed, so it may not last.", "In the product the parted bond is only 0.30 Å longer than it was, so some of it remains, as a bridge or as in a σ complex."]}, "run_times": ["search over shapes, conformers and spins, with the learned potential OrbMol-v2, 2 runs (15 to 17 atoms): 71 to 73 s each on 4 vCPUs (AMD EPYC).", "ωB97X-D3(BJ) relaxations and vibrations, and single points in four functionals, in PySCF, 2 runs (15 to 17 atoms): 1,118 to 1,134 s each on 8 vCPUs (AMD EPYC).", "search over shapes, conformers and spins, with the learned potential OrbMol-v2 (32 atoms): 264 s on 16 vCPUs (AMD EPYC).", "ωB97X-D3(BJ) relaxations and vibrations, and single points in four functionals, in PySCF (32 atoms): 10,750 s on 32 vCPUs (AMD EPYC).", "search for a reaction's path, with the learned potential OrbMol-v2 (32 atoms): 1,414 s on 16 vCPUs (AMD EPYC).", "ωB97X-D3(BJ) single points along a path, in PySCF (32 atoms): 3,303 s on 32 vCPUs (AMD EPYC).", "ωB97X-D3(BJ) relaxation of a complex, its vibrations, and single points in four functionals, in PySCF (32 atoms): 7,340 s on 32 vCPUs (AMD EPYC)."]}